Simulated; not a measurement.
{"material": "Pnma SrCO₃(001) on Pmc2₁ ScAlN₂(100) [wurtzite (11-20)]", "family": "junctions of semiconductors and insulators", "design": {"substrate": "ScAlN2", "film": "SrCO3", "fit": 1}, "method": "One abrupt interface between two stoichiometric slabs in vacuum, at 0 K, with the film strained to the substrate. Indices are on the axes of each space group's standard setting. Each crystal was relaxed beforehand in r²SCAN+rVV10 in VASP. The learned potential PET-MAD ranked its faces and endings, and with D3 chose the arrangement, and but for magnetic metals and some other magnets set the film's thinning and inner displacements and each slab's far face, which DFT holds as they are. r²SCAN+rVV10 in our DFT code (PAW, 480 eV, dipole correction) relaxed up to 6 Å on each side of the interface, and the same atoms of each slab alone, for up to three pairs of endings. The values are those of the pair with the highest work of separation less the cost of its two cuts, which is the potential's less what the bare slabs gain in DFT. Band edges are those of the unstrained bulk crystals in HSE06, plus any spin–orbit shift from r²SCAN in VASP, lined up by the atoms' potentials in each slab's middle, and followed to the interface along any field there.", "check_against_measurements": {"summary": "The valence offsets were compared with published measurements on 103 pairs, whatever face was measured, and the conduction offsets on 40, many of them derived from measured gaps. They were 0.91 and 0.93 eV off (root mean square). Half of the valence offsets were within 0.38 eV, but 19 missed by over 1 eV, and the worst by 3.9 eV. Sorted afterwards, those with a face that is said to be made neutral by a partly filled plane, or with a warning of a field, did no better than predicting no change, and those with a gap of over 6 eV were about 1.2 eV off. The work and the dipole are unchecked. About a fifth of the library was added after this comparison: most of its magnets, ordered alloys and semimetals, every crystal of over 24 atoms, and those with Pr, Nd or a noble gas.", "properties": {"valence offset": {"bar": "missed, with a mean error in a change of 0.92 eV, against a bar of 0.35 and 1.76 for predicting no change", "least_change_taken_as_resolved": "0.95 eV"}, "conduction offset": {"bar": "missed, with a mean error in a change of 0.70 eV, against a bar of 0.35 and 1.42 for predicting no change", "least_change_taken_as_resolved": "0.95 eV"}}}, "warnings": ["Under this face, ScAlN₂'s ordered cell has planes with unlike shares of Sc and Al, where a random alloy's are alike. So its bare levels and the values belong to this ordering and ending, and needn't be the alloy's.", "ScAlN₂ is a small ordered cell, which stands for a crystal whose mixed atoms are usually disordered. Its gap and band edges may differ from a random one's by a few tenths of an eV.", "Nothing tests how far the two crystals would react in time, or whether this interface could be grown. Other faces, endings or oxygen contents can give very different values."], "substrate": {"formula": "ScAlN2", "space_group": "Pmc2_1", "lattice_lengths_A": [3.322, 5.916, 4.934], "face": "(100)", "cells_in_the_ending": 1, "outer_planes_before_relaxing": "Sc₂N₂, Al₂N₂ at 1.7 Å", "on_the_relaxed_bare_face": "each element's outermost atom lies at a depth of 0.0 Å for Sc, 0.1 Å for N and 1.7 Å for Al", "hse06_gap_eV": 4.21, "r2scan_rvv10_gap_without_spin_orbit_coupling_eV": 3.37, "spin_orbit_coupling_included": false, "bare_ionisation_energy_eV": 3.93, "bare_electron_affinity_eV": -0.28}, "film": {"formula": "SrCO3", "space_group": "Pnma", "lattice_lengths_A": [5.914, 5.107, 8.407], "face": "(001)", "cells_in_the_ending": 1, "outer_planes_before_relaxing": "SrO, O₂ at 0.8 Å, C₂ at 1.4 Å, O₂ at 2.0 Å", "on_the_relaxed_bare_face": "each element's outermost atom lies at a depth of 0.0 Å for O, 0.1 Å for Sr and 1.3 Å for C", "note": "The lattice lengths are the unstrained crystal's, and the bare levels the strained film's.", "hse06_gap_eV": 6.4, "r2scan_rvv10_gap_without_spin_orbit_coupling_eV": 5.05, "spin_orbit_coupling_included": true, "bare_ionisation_energy_eV": 5.61, "bare_electron_affinity_eV": -0.79}, "fit": "1 cell of SrCO₃(001) on 1 of ScAlN₂(100), with [010] along [001], in 29.2 Å² and 98 atoms; the film is strained by +0.0% and −3.4% in the plane and +1.7% along its normal", "values": {"valence_offset_eV": -3.32, "conduction_offset_eV": -1.12, "work_of_separation_J_per_m2": 1.12, "shortest_distance_across_A": 2.2, "interface_dipole_eV": -1.64, "alignment": "staggered (type II), with the lower conduction edge in SrCO₃ and the higher valence edge in ScAlN₂"}, "standard_errors": {}, "definitions": {"valence_offset_eV": "The film's valence edge less the substrate's.", "conduction_offset_eV": "The film's conduction edge less the substrate's.", "work_of_separation_J_per_m2": "The energy to part the interface into two relaxed slabs, with the film still strained.", "shortest_distance_across_A": "The shortest distance between an atom of the substrate and one of the film.", "interface_dipole_eV": "How far joining raises the film's levels against the substrate's, from where a common vacuum level puts them."}, "search": ["the learned potential PET-MAD, with D3's dispersion, relaxed 32 placings of 2 pairs of endings, and has a work of separation of 1.35 J/m² for this one", "ScAlN₂ ends, before relaxing and in one cell of its face, in Sc₂N₂, Al₂N₂ at 1.7 Å", "SrCO₃ ends, before relaxing and in one cell of its face, in SrO, O₂ at 0.8 Å, C₂ at 1.4 Å, O₂ at 2.0 Å", "ScAlN₂'s indices are on its ordered cell's axes, and its (100) is the (11-20) face of its parent wurtzite"], "other_endings": ["in the same DFT with ScAlN₂ ending in Al₂N₂, Sc₂N₂ at 1.7 Å, which ranks 0.15 J/m² behind: valence offset −1.37 eV, conduction offset +0.83 eV, dipole −2.59 eV and work of separation 0.97 J/m², with a bare ionisation energy of 6.84 eV for ScAlN₂ and O–Al nearest across (its joined cell's furthest atom, of Al, moved 0.50 Å)"], "bonding": "shortest distance across 2.20 Å (O–Sc, the film's atom first); contacts within 1.17 times their covalent radii and 0.7 Å of both atoms' shortest: O–Sc 6.9 per nm² at 2.20–2.74 Å, Sr–N 3.4 per nm² at 2.48 Å", "structure": {"cell_A": [[4.934, 0.0, 0.0], [0.0, 5.916, 0.0], [0.0, 0.0, 53.76]], "symbols": "Al Al N N Sc Sc N N Al Al N N Sc Sc N N Al Al N N Sc Sc N N Al Al N N Sc Sc N N Al Al N N Sc Sc N N Al Al N N Sc Sc N N Sr O O O C C O O O Sr Sr O O O C C O O O Sr Sr O O O C C O O O Sr Sr O O O C C O O O Sr Sr O O O C C O O O Sr", "substrate_atoms": 48, "positions_from_the_learned_potential_A": [[2.63, 3.69, 7.21], [0.17, 2.23, 7.21], [4.38, 3.84, 6.9], [1.92, 2.08, 6.9], [4.92, 4.91, 8.52], [2.46, 1.0, 8.52], [2.13, 4.82, 8.6], [4.6, 1.1, 8.6], [2.55, 3.89, 10.26], [0.09, 2.03, 10.26], [4.44, 3.8, 10.21], [1.97, 2.11, 10.21], [4.93, 4.88, 11.89], [2.46, 1.04, 11.89], [2.16, 4.83, 11.89], [4.63, 1.09, 11.89], [2.56, 3.9, 13.55], [0.09, 2.01, 13.55], [4.44, 3.78, 13.55], [1.97, 2.13, 13.55], [4.93, 4.88, 15.21], [2.46, 1.04, 15.21], [2.16, 4.83, 15.21], [4.63, 1.09, 15.21], [2.56, 3.9, 16.87], [0.09, 2.01, 16.87], [4.44, 3.78, 16.87], [1.97, 2.13, 16.87], [4.93, 4.88, 18.53], [2.46, 1.04, 18.53], [2.16, 4.83, 18.53], [4.63, 1.09, 18.53], [2.56, 3.9, 20.19], [0.09, 2.01, 20.19], [4.44, 3.78, 20.19], [1.97, 2.13, 20.19], [4.9, 4.86, 21.88], [2.46, 1.02, 21.88], [2.15, 4.81, 21.85], [4.62, 1.06, 21.76], [2.51, 3.84, 23.51], [0.05, 1.92, 23.44], [4.39, 3.69, 23.51], [1.93, 2.05, 23.61], [4.85, 4.82, 25.14], [2.5, 0.88, 25.26], [2.08, 4.78, 25.12], [4.44, 0.77, 24.76], [2.0, 0.62, 46.7], [4.46, 1.46, 46.86], [0.65, 4.62, 46.08], [3.34, 4.62, 46.08], [4.46, 1.63, 45.59], [4.46, 4.62, 45.46], [0.63, 1.67, 44.93], [3.36, 1.67, 44.93], [4.46, 4.57, 44.16], [1.99, 3.66, 44.05], [4.46, 0.74, 42.66], [1.99, 5.73, 42.56], [0.88, 2.75, 41.83], [3.11, 2.74, 41.83], [1.99, 5.69, 41.27], [1.99, 2.73, 41.18], [0.88, 5.71, 40.62], [3.11, 5.7, 40.62], [1.99, 2.76, 39.89], [4.46, 3.7, 39.79], [1.99, 0.69, 38.39], [4.46, 1.62, 38.29], [0.64, 4.6, 37.55], [3.35, 4.59, 37.55], [4.46, 1.65, 36.99], [4.46, 4.61, 36.91], [0.64, 1.64, 36.35], [3.35, 1.63, 36.34], [4.46, 4.57, 35.61], [1.99, 3.64, 35.51], [4.46, 0.74, 34.11], [1.99, 5.72, 34.01], [0.88, 2.75, 33.27], [3.11, 2.74, 33.27], [1.99, 5.69, 32.72], [1.99, 2.73, 32.63], [0.88, 5.71, 32.07], [3.11, 5.7, 32.07], [1.99, 2.76, 31.33], [4.46, 3.68, 31.32], [2.0, 0.73, 29.87], [4.39, 1.71, 29.44], [0.71, 4.62, 29.13], [3.44, 4.69, 29.1], [4.47, 1.54, 28.15], [4.55, 4.56, 28.49], [0.69, 1.48, 27.62], [3.36, 1.43, 27.5], [4.56, 4.27, 27.23], [2.1, 3.57, 27.32]], "relaxed_positions_A": [[2.63, 3.69, 7.21], [0.17, 2.23, 7.21], [4.38, 3.84, 6.9], [1.92, 2.08, 6.9], [4.92, 4.91, 8.52], [2.46, 1.0, 8.52], [2.13, 4.82, 8.6], [4.6, 1.1, 8.6], [2.55, 3.89, 10.26], [0.09, 2.03, 10.26], [4.44, 3.8, 10.21], [1.97, 2.11, 10.21], [4.93, 4.88, 11.89], [2.46, 1.04, 11.89], [2.16, 4.83, 11.89], [4.63, 1.09, 11.89], [2.56, 3.9, 13.55], [0.09, 2.01, 13.55], [4.44, 3.78, 13.55], [1.97, 2.13, 13.55], [4.93, 4.88, 15.21], [2.46, 1.04, 15.21], [2.16, 4.83, 15.21], [4.63, 1.09, 15.21], [2.56, 3.9, 16.87], [0.09, 2.01, 16.87], [4.44, 3.78, 16.87], [1.97, 2.13, 16.87], [4.93, 4.88, 18.53], [2.46, 1.04, 18.53], [2.16, 4.83, 18.53], [4.63, 1.09, 18.53], [2.56, 3.9, 20.19], [0.09, 2.01, 20.19], [4.44, 3.78, 20.19], [1.97, 2.13, 20.19], [4.9, 4.86, 21.87], [2.45, 1.02, 21.86], [2.14, 4.81, 21.86], [4.61, 1.06, 21.78], [2.52, 3.85, 23.5], [0.06, 1.93, 23.45], [4.4, 3.71, 23.53], [1.94, 2.06, 23.59], [4.86, 4.85, 25.15], [2.5, 0.9, 25.2], [2.09, 4.79, 25.13], [4.48, 0.84, 24.86], [2.01, 0.61, 46.8], [4.48, 1.45, 46.96], [0.66, 4.61, 46.18], [3.36, 4.6, 46.18], [4.48, 1.62, 45.69], [4.48, 4.6, 45.56], [0.65, 1.66, 45.03], [3.37, 1.66, 45.03], [4.47, 4.55, 44.26], [2.01, 3.65, 44.15], [4.47, 0.72, 42.76], [2.01, 5.72, 42.66], [0.89, 2.73, 41.93], [3.12, 2.73, 41.93], [2.01, 5.67, 41.37], [2.01, 2.71, 41.28], [0.89, 5.69, 40.72], [3.12, 5.69, 40.72], [2.01, 2.75, 39.99], [4.47, 3.68, 39.89], [2.01, 0.67, 38.49], [4.47, 1.6, 38.39], [0.66, 4.58, 37.65], [3.36, 4.58, 37.65], [4.47, 1.64, 37.09], [4.47, 4.6, 37.01], [0.66, 1.62, 36.45], [3.36, 1.62, 36.44], [4.47, 4.56, 35.71], [2.01, 3.63, 35.61], [4.47, 0.72, 34.21], [2.01, 5.7, 34.11], [0.89, 2.73, 33.37], [3.12, 2.73, 33.37], [2.01, 5.67, 32.82], [2.01, 2.71, 32.73], [0.89, 5.69, 32.17], [3.12, 5.69, 32.17], [2.01, 2.75, 31.44], [4.48, 3.67, 31.35], [2.01, 0.73, 29.91], [4.42, 1.67, 29.68], [0.73, 4.6, 29.19], [3.45, 4.66, 29.16], [4.48, 1.58, 28.37], [4.57, 4.57, 28.54], [0.7, 1.57, 27.83], [3.37, 1.49, 27.73], [4.58, 4.35, 27.27], [2.12, 3.6, 27.31]], "largest_force_eV_per_A": 0.067}, "run_times": ["structure search with the learned potential PET-MAD and D3 (98 atoms): 303 s on 16 vCPUs (AMD EPYC).", "r²SCAN+rVV10 potentials and edges of a bulk crystal in our DFT code, 2 runs (8 to 20 atoms): 4 to 7 s each on 16 vCPUs (AMD EPYC).", "HSE06 band edges of a bulk crystal in our DFT code, 2 runs (8 to 20 atoms): 5 to 9 s each on 16 vCPUs (AMD EPYC).", "r²SCAN+rVV10 relaxation of a slab in our DFT code (98 atoms): 407 s on 16 vCPUs (AMD EPYC).", "r²SCAN+rVV10 single point of a slab in our DFT code, 5 runs (48 to 98 atoms): 13 to 59 s each on 16 vCPUs (AMD EPYC, Intel Xeon).", "r²SCAN+rVV10 relaxation of a slab in our DFT code, 4 runs (48 to 98 atoms): 27 to 214 s each on 16 vCPUs (AMD EPYC)."]}